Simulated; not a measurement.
{"title": "Ordered monolayers of R–PO(OH)₂ (R = phenyl) on bare Co(0001)", "method": "Plane-wave PAW DFT in VASP 6.6.1, at 0 K with no vibrations. rev-vdW-DF2 relaxed the structures, and r²SCAN+rVV10, optB88-vdW and BEEF-vdW are single points on those. The three vdW-DFs use VASP's recommended PAW datasets at 500 eV, and r²SCAN+rVV10 harder ones at 600 eV. The single points have real-space projectors, a dipole correction and on a metal a finer mesh of k-points than the relaxations. Smearing is Gaussian, of 0.15 eV on a metal and otherwise 0.03, and energies are extrapolated to none. At each density, rigid molecules with extended chains were packed from random starts, the learned potential PET-MAD-S with D3 relaxed and varied the best of those, and DFT relaxed the lowest few. The free molecule is the lowest of up to four conformers, with its chain extended. A second search on the potential began from the lowest arrangements of the heads and their protons that it had found with ethyl tails. Further searches started with a ring lying flat on the face, and at each density also with an upright molecule beside it. That one was free to leave the face. The face is a ferromagnet, with collinear spins.", "known_errors": "This kind of calculation missed our marks against measured monolayers, each of which was compared at its measured density, or else at the one with the lowest energy per molecule. For 33 layers the change of work function was off by 0.5 to 0.6 eV (69 to 87%, by the functional), mostly too negative, which is about as poor as guessing one value. Only 8 of those were measured from a clean face, and there rev-vdW-DF2 was off by 0.4 eV (56%). The tilts of 22 were off by 23° (109%), mostly too large. The thicknesses of 13 were off by 18%, and the densities of 18 by 19%, both mostly too small. The energies are unchecked. A second, harder search of 55 random layers found a packing over 0.1 eV lower for 3 of them, by up to 0.3 eV (16%). It moved their changes of work function, which depend strongly on the packing, by about 0.14 eV (12%) on average, and by up to 1.6 eV. Finer k-points moved 16 layers' energies by at most 0.02 eV (0.3% on average). The layer is a perfect crystal with at most three molecules in its cell, on a flat face. So small a cell can space the heads unevenly, which overstates a layer's crowding. A real layer has disordered chains, domains and pinholes, and may rebuild the face, as thiolates do on Cu, Ag and Au by binding adatoms. The search started from the stated form of the head, with acidic protons free to move, so another form may be lower. No barrier to forming the layer, or to its falling apart, was calculated. The energies leave out the entropy that a gas loses on binding, and any solvent, so they don't by themselves say which density forms. ", "face": {"name": "bare Co(0001)", "made": "The slab was cut from the bulk crystal, with 4 atomic layers. The lowest 2 are held at the bulk's places. It keeps the lattice constants of r²SCAN+rVV10, and was relaxed again in each layer's own cell."}, "molecule": {"formula": "C₆H₇O₃P", "smiles": "OP(=O)(O)c1ccccc1", "R": "phenyl"}, "equation": "R–PO(OH)₂ → RPO₃H* + ½ H₂", "notation": "* marks what is on the face, and a negative energy is downhill from the clean face and the gas. A tilt is from the face's normal, and the thickness runs from the clean face's highest atom to each molecule's highest, both other than H, and is averaged over the cell's molecules. The change of work function is that of the vacuum level over the face, against that under the slab. The change of moment is the whole cell's spin less the clean slab's, and is uncertain by about 0.2 μB, a third of a thiolate's.", "layers": [{"molecules_per_nm²": 4.76, "area_per_molecule_Å²": 21.0, "molecules_in_the_cell": 2, "k_points": "5×8, and 4×6 in r²SCAN+rVV10", "energy_of_the_equation_per_molecule_eV": {"rev-vdW-DF2": -1.96, "r²SCAN+rVV10": -2.16, "optB88-vdW": -2.21, "BEEF-vdW": -1.23}, "energy_per_area_in_rev-vdW-DF2_eV_per_nm²": -9.3, "change_of_work_function_eV": {"rev-vdW-DF2": -2.62, "r²SCAN+rVV10": -2.66, "optB88-vdW": -2.55, "BEEF-vdW": -2.42}, "change_of_moment_per_molecule_μB": {"rev-vdW-DF2": -0.1, "r²SCAN+rVV10": 0.2, "optB88-vdW": -0.1, "BEEF-vdW": -0.1}, "work_function_of_the_clean_slab_eV": {"rev-vdW-DF2": 5.23, "r²SCAN+rVV10": 5.13, "optB88-vdW": 5.23, "BEEF-vdW": 5.14}, "tilt_of_each_tail_degrees": [3, 3], "thickness_Å": 7.2, "each_molecule's_bonds_to_the_face_Å": ["O–Co 2.02, O–Co 2.09, O–Co 2.30", "O–Co 2.12, O–Co 2.15, O–Co 2.24"], "packings_relaxed_with_the_potential": 239, "DFT's_other_packings_above_it_eV_per_molecule": [0.02, 0.05, 0.08, 0.12]}, {"molecules_per_nm²": 3.81, "area_per_molecule_Å²": 26.3, "molecules_in_the_cell": 2, "k_points": "5×7, and 4×5 in r²SCAN+rVV10", "energy_of_the_equation_per_molecule_eV": {"rev-vdW-DF2": -2.13, "r²SCAN+rVV10": -2.15, "optB88-vdW": -2.2, "BEEF-vdW": -1.18}, "energy_per_area_in_rev-vdW-DF2_eV_per_nm²": -8.1, "change_of_work_function_eV": {"rev-vdW-DF2": 0.59, "r²SCAN+rVV10": 0.54, "optB88-vdW": 0.62, "BEEF-vdW": 0.77}, "change_of_moment_per_molecule_μB": {"rev-vdW-DF2": -0.8, "r²SCAN+rVV10": 0.0, "optB88-vdW": -0.8, "BEEF-vdW": -0.6}, "work_function_of_the_clean_slab_eV": {"rev-vdW-DF2": 5.23, "r²SCAN+rVV10": 5.11, "optB88-vdW": 5.23, "BEEF-vdW": 5.14}, "tilt_of_each_tail_degrees": [88, 80], "thickness_Å": 5.0, "each_molecule's_bonds_to_the_face_Å": ["O–Co 1.94, C–Co 2.06, C–Co 2.06, C–Co 2.07, O–Co 2.09, O–Co 2.09, C–Co 2.19, C–Co 2.20, C–Co 2.22", "none"], "packings_relaxed_with_the_potential": 234, "DFT's_other_packings_above_it_eV_per_molecule": [0.08, 0.14, 0.16, 0.18, 0.24], "doubts": ["Some of these results are doubtful; see the notes after them."], "notes_on_the_results": {"doubts": ["Not every molecule has a bond to the face, going by distances.", "A ring has leant over, and binds the metal through its own carbons, so its values are unlike an upright layer's, which in BEEF-vdW is often the lower.", "A proton has passed between the cell's heads, which hold 0 and 2 acidic H, so the equation gives only their average form."]}}, {"molecules_per_nm²": 3.17, "area_per_molecule_Å²": 31.5, "molecules_in_the_cell": 2, "k_points": "4×7, and 3×5 in r²SCAN+rVV10", "energy_of_the_equation_per_molecule_eV": {"rev-vdW-DF2": -2.32, "r²SCAN+rVV10": -2.41, "optB88-vdW": -2.36, "BEEF-vdW": -1.14}, "energy_per_area_in_rev-vdW-DF2_eV_per_nm²": -7.4, "change_of_work_function_eV": {"rev-vdW-DF2": -0.46, "r²SCAN+rVV10": -0.53, "optB88-vdW": -0.42, "BEEF-vdW": -0.27}, "change_of_moment_per_molecule_μB": {"rev-vdW-DF2": -0.9, "r²SCAN+rVV10": -0.2, "optB88-vdW": -0.9, "BEEF-vdW": -0.8}, "work_function_of_the_clean_slab_eV": {"rev-vdW-DF2": 5.23, "r²SCAN+rVV10": 5.11, "optB88-vdW": 5.23, "BEEF-vdW": 5.14}, "tilt_of_each_tail_degrees": [92, 61], "thickness_Å": 4.8, "each_molecule's_bonds_to_the_face_Å": ["O–Co 1.92, C–Co 2.00, C–Co 2.03, C–Co 2.04, O–Co 2.07, C–Co 2.33, C–Co 2.33, C–Co 2.33, C–Co 2.35, C–Co 2.39, C–Co 2.45", "O–Co 2.08, O–Co 2.10"], "packings_relaxed_with_the_potential": 218, "doubts": ["Some of these results are doubtful; see the notes after them."], "notes_on_the_results": {"doubts": ["A ring has leant over, and binds the metal through its own carbons, so its values are unlike an upright layer's, which in BEEF-vdW is often the lower."]}}], "between_the_densities": {"molecules_per_nm²_with_the_lowest_energy_per_molecule": {"rev-vdW-DF2": 3.17, "r²SCAN+rVV10": 3.17, "optB88-vdW": 3.17, "BEEF-vdW": 4.76}, "one_density_is_within_0.05_eV_of_the_lowest_in_every_method": false, "energy_of_each_added_molecule_eV": {"from 3.17 to 3.81 per nm²": {"rev-vdW-DF2": -1.2, "r²SCAN+rVV10": -0.8, "optB88-vdW": -1.4, "BEEF-vdW": -1.4}, "from 3.81 to 4.76 per nm²": {"rev-vdW-DF2": -1.2, "r²SCAN+rVV10": -2.2, "optB88-vdW": -2.2, "BEEF-vdW": -1.4}}, "note": "An added molecule's energy is a small difference between two layers, which magnifies their errors several times."}, "structure_of_one_layer": {"molecules_per_nm²": 4.76, "cell_Å": [[-0.0, 8.533, 0.0], [-4.927, 0.0, 0.0], [0.0, 0.0, 36.0]], "atoms_Å": ["Co -2.46 1.42 1.00 held", "Co -1.23 0.71 3.00 held", "Co -2.47 1.43 5.04", "Co -1.19 0.76 6.94", "Co -3.69 3.56 1.00 held", "Co -2.46 2.84 3.00 held", "Co -3.69 3.58 5.04", "Co -2.51 2.84 7.01", "Co 0.00 1.42 1.00 held", "Co -3.69 0.71 3.00 held", "Co 0.02 1.42 5.01", "Co -3.67 0.65 6.99", "Co -1.23 3.56 1.00 held", "Co 0.00 2.84 3.00 held", "Co -1.24 3.55 5.03", "Co 0.01 2.84 6.91", "Co -2.46 5.69 1.00 held", "Co -1.23 4.98 3.00 held", "Co -2.46 5.68 5.04", "Co -1.21 4.92 6.96", "Co -3.69 7.82 1.00 held", "Co -2.46 7.11 3.00 held", "Co -3.71 7.82 5.03", "Co -2.47 7.12 6.93", "Co 0.00 5.69 1.00 held", "Co -3.69 4.98 3.00 held", "Co 0.01 5.69 5.05", "Co -3.68 5.02 7.02", "Co -1.23 7.82 1.00 held", "Co 0.00 7.11 3.00 held", "Co -1.23 7.84 5.02", "Co -0.07 7.12 6.99", "O 1.60 8.72 9.00", "P 2.41 9.89 9.54", "O 2.07 11.27 9.00", "O 3.97 9.64 9.20", "C 2.35 9.94 11.34", "C 3.27 10.74 12.03", "C 3.23 10.79 13.43", "C 2.28 10.05 14.13", "C 1.36 9.26 13.44", "C 1.39 9.20 12.05", "H 4.28 8.67 9.33", "H 4.02 11.31 11.48", "H 3.95 11.41 13.96", "H 2.25 10.09 15.22", "H 0.61 8.68 13.99", "H 0.68 8.58 11.50", "O -0.55 7.12 9.08", "P -0.02 5.80 9.62", "O 1.34 5.35 9.11", "O -1.07 4.66 9.18", "C -0.05 5.80 11.41", "C 0.85 5.00 12.13", "C 0.79 4.98 13.53", "C -0.16 5.75 14.20", "C -1.07 6.54 13.48", "C -1.02 6.56 12.09", "H -2.05 4.85 9.35", "H 1.59 4.39 11.60", "H 1.50 4.36 14.08", "H -0.20 5.73 15.30", "H -1.82 7.13 14.00", "H -1.73 7.17 11.53"]}, "run_times": ["rev-vdW-DF2 relaxation of a molecule in VASP, with the learned potential PET-MAD-S choosing the steps, 2 runs (17 atoms): 363 to 450 s each on 32 vCPUs (AMD EPYC, Intel Xeon).", "single points of a molecule in VASP, in rev-vdW-DF2, optB88-vdW, BEEF-vdW (17 atoms): 207 s on 32 vCPUs (Intel Xeon).", "single points of a molecule in VASP, in r²SCAN+rVV10 (17 atoms): 248 s on 32 vCPUs (AMD EPYC).", "rev-vdW-DF2 relaxation of a molecule in VASP, with the learned potential PET-MAD-S choosing the steps (2 atoms): 160 s on 8 vCPUs (AMD EPYC).", "single points of a molecule in VASP, in rev-vdW-DF2, optB88-vdW, BEEF-vdW (2 atoms): 206 s on 8 vCPUs (AMD EPYC).", "single points of a molecule in VASP, in r²SCAN+rVV10 (2 atoms): 183 s on 8 vCPUs (AMD EPYC).", "search over packings with the learned potential PET-MAD-S and D3, 17 runs (56 to 80 atoms): 324 to 2,095 s each on 32 vCPUs (AMD EPYC, Intel Xeon).", "rev-vdW-DF2 relaxation in VASP, with the learned potential PET-MAD-S choosing the steps, 12 runs (64 to 80 atoms): 3,144 to 11,731 s each on 32 vCPUs (AMD EPYC, Intel Xeon).", "rev-vdW-DF2 relaxation in VASP, with the learned potential PET-MAD-S choosing the steps, 13 runs (24 to 48 atoms): 2,120 to 8,102 s each on 16 vCPUs (AMD EPYC).", "single points in VASP, in rev-vdW-DF2, optB88-vdW, BEEF-vdW, with spin, 10 runs (32 to 80 atoms): 3,709 to 11,863 s each on 32 vCPUs (AMD EPYC, Intel Xeon).", "single points in VASP, in r²SCAN+rVV10, with spin, 6 runs (32 to 80 atoms): 9,577 to 18,158 s each on 32 vCPUs (AMD EPYC, Intel Xeon).", "search over packings with the learned potential PET-MAD-S and D3, 7 runs (36 to 40 atoms): 246 to 579 s each on 16 vCPUs (AMD EPYC, Intel Xeon)."]}